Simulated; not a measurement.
{"formula": "Fr2RuO2F4", "space_group": "C2/m", "property": "orbital make-up of the electronic states", "method": {"name": "r²SCAN, with Löwdin's projections of the states", "program": "our DFT code", "known_error": "In our tests on 61 crystals, our DFT code and VASP agreed within 0.05 eV on a centre and 1 point on a share nine times in ten, but another choice of orbitals often changes a share by 10 to 60% of itself, and typically moves a centre by 0.1 eV, or by 0.3 for an early metal's d and 0.7 for a metal's p."}, "notes": ["Our DFT code projects the states on free atoms' orbitals, made orthogonal by Löwdin's method, and our own script averages over energy, so counts and shares are approximate.", "A shell's centre is the mean energy of the middle 80% of its filled states, over all its element's atoms, and its marks are the means around their 10% and 90% points. Its count includes its share of the bonds, so a formally empty shell has one too.", "What a shell has below the lowest energy that is counted, as in the 2s bands of N, O and F, is left out, so its count can be short.", "Energies are from the valence-band top, and states are counted down to −12 eV. A shell may have gaps between its marks, so its centre is a mean and needn't be a level. Weight in a distant band can pull a mark far out, and the centre too.", "The shares of the highest filled and the lowest empty state are means over any states that are degenerate with them. Those within 0.3 eV can differ, since a flatter band nearby can outweigh that state.", "The rest of the states lies in shells that aren't named, such as most elements' outer s, or in no orbital, as between the atoms. Most metals' empty p shells aren't projected on, so their neighbours' counts and shares take in part of that weight.", "The values leave out spin–orbit coupling.", "The remaining notes are on the crystal's structure and ground state.", "Nearly all the compounds of Fr from which the hull is built are copies of like elements' compounds, so a missing competing phase is likelier than usual.", "The gap in r²SCAN is typically 20 to 30% too narrow, by our tests."], "structure": {"cell": {"a": 10.9, "b": 6.446, "c": 5.065, "beta": 89.89}, "sites": [["Fr", "4i", 0.3373, 0, 0.7036], ["Ru", "2a", 0, 0, 0], ["O", "4i", 0.1223, 0, 0.2127], ["F", "8j", 0.0806, 0.2225, 0.7938]], "relaxed_in": "r²SCAN", "starting_structure": "a guess, made by putting other elements into another crystal's structure, with its cell estimated from like compounds, by learned potentials and a fit to DFT's volumes"}, "values": {"filled_shells": {"Ru 4d": {"electrons_per_atom": 5.4, "centre_eV": -4.39, "lower_mark_eV": -6.3, "upper_mark_eV": 0.0}, "O 2p": {"electrons_per_atom": 4.6, "centre_eV": -2.92, "lower_mark_eV": -6.1, "upper_mark_eV": -1.7}, "F 2p": {"electrons_per_atom": 5.6, "centre_eV": -3.27, "lower_mark_eV": -5.6, "upper_mark_eV": -2.0}}, "shares_within_0.3_eV_of_the_valence_band_top_percent": {"Ru 4d": 61, "F 2p": 37, "the rest": 3}, "shares_within_0.3_eV_of_the_conduction_band_bottom_percent": {"O 2p": 49, "Ru 4d": 44, "F 2p": 3, "the rest": 4}, "shares_of_the_highest_filled_state_percent": {"Ru 4d": 60, "F 2p": 38, "the rest": 2}, "shares_of_the_lowest_empty_state_percent": {"O 2p": 48, "Ru 4d": 45, "F 2p": 2, "the rest": 5}}, "ground_state": {"method": "r²SCAN", "program": "our DFT code", "energy_above_hull_meV_per_atom": 0, "magnetic_order": "none"}, "run_times": {"this_property": ["Our DFT code, r²SCAN single point with density of states (9 atoms, 5×5×5 k-mesh, 1,100-point k-mesh for the density of states): 29 s on 16 vCPUs (Intel Xeon)."]}}